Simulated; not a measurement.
{"material": "P4₃2₁2 ZnP₂(001) on F-43m ZnTe(110)", "family": "junctions of semiconductors and insulators", "design": {"substrate": "ZnTe", "film": "ZnP2", "fit": 1}, "method": "One abrupt interface between two stoichiometric slabs in vacuum, at 0 K, with the film strained to the substrate. Indices are on the axes of each space group's standard setting. Each crystal was relaxed beforehand in r²SCAN+rVV10 in VASP. The learned potential PET-MAD ranked its faces and endings, and with D3 chose the arrangement, and but for magnetic metals and some other magnets set the film's thinning and inner displacements and each slab's far face, which DFT holds as they are. r²SCAN+rVV10 in our DFT code (PAW, 480 eV, dipole correction) relaxed up to 6 Å on each side of the interface, and the same atoms of each slab alone, for up to three pairs of endings. The values are those of the pair with the highest work of separation less the cost of its two cuts, which is the potential's less what the bare slabs gain in DFT. Band edges are those of the unstrained bulk crystals in HSE06, plus any spin–orbit shift from r²SCAN in VASP, lined up by the atoms' potentials in each slab's middle, and followed to the interface along any field there.", "check_against_measurements": {"summary": "The valence offsets were compared with published measurements on 103 pairs, whatever face was measured, and the conduction offsets on 40, many of them derived from measured gaps. They were 0.91 and 0.93 eV off (root mean square). Half of the valence offsets were within 0.38 eV, but 19 missed by over 1 eV, and the worst by 3.9 eV. Sorted afterwards, those with a face that is said to be made neutral by a partly filled plane, or with a warning of a field, did no better than predicting no change, and those with a gap of over 6 eV were about 1.2 eV off. The work and the dipole are unchecked. About a fifth of the library was added after this comparison: most of its magnets, ordered alloys and semimetals, every crystal of over 24 atoms, and those with Pr, Nd or a noble gas.", "properties": {"valence offset": {"bar": "missed, with a mean error in a change of 0.92 eV, against a bar of 0.35 and 1.76 for predicting no change", "least_change_taken_as_resolved": "0.95 eV"}, "conduction offset": {"bar": "missed, with a mean error in a change of 0.70 eV, against a bar of 0.35 and 1.42 for predicting no change", "least_change_taken_as_resolved": "0.95 eV"}}}, "known_limit": "Our DFT code often warns that a k-mesh, which is shifted off Γ, lacks the crystal's symmetry. For 107 bulk crystals with that warning, the HSE06 gaps were within 0.1 eV of VASP's. Its effect on the slabs is untested.", "warnings": ["Nothing tests how far the two crystals would react in time, or whether this interface could be grown. Other faces, endings or oxygen contents can give very different values."], "substrate": {"formula": "ZnTe", "space_group": "F-43m", "lattice_lengths_A": [6.085, 6.085, 6.085], "face": "(110)", "cells_in_the_ending": 1, "outer_planes_before_relaxing": "ZnTe, ZnTe at 2.2 Å", "on_the_relaxed_bare_face": "each element's outermost atom lies at a depth of 0.0 Å for Te and 0.7 Å for Zn", "hse06_gap_eV": 2.03, "r2scan_rvv10_gap_without_spin_orbit_coupling_eV": 1.83, "spin_orbit_coupling_included": true, "bare_ionisation_energy_eV": 5.37, "bare_electron_affinity_eV": 3.34}, "film": {"formula": "ZnP2", "space_group": "P4_32_12", "lattice_lengths_A": [5.037, 5.037, 18.366], "face": "(001)", "cells_in_the_ending": 1, "outer_planes_before_relaxing": "ZnP, P₂ at 1.4 Å, ZnP at 2.7 Å", "on_the_relaxed_bare_face": "each element's outermost atom lies at a depth of 0.0 Å for P and 0.5 Å for Zn", "note": "The lattice lengths are the unstrained crystal's, and the bare levels the strained film's.", "hse06_gap_eV": 2.12, "r2scan_rvv10_gap_without_spin_orbit_coupling_eV": 1.59, "spin_orbit_coupling_included": true, "bare_ionisation_energy_eV": 5.46, "bare_electron_affinity_eV": 3.33}, "fit": "6 cells of ZnP₂(001) on 6 of ZnTe(110), with [100] along [1-1-1], in 157.1 Å² and 252 atoms; the film is strained by +4.6% and −1.4% in the plane and −1.0% along its normal", "values": {"valence_offset_eV": -0.21, "conduction_offset_eV": -0.12, "work_of_separation_J_per_m2": 0.28, "shortest_distance_across_A": 2.43, "interface_dipole_eV": -0.12, "alignment": "between types I and II, as the two conduction edges are nearly level"}, "standard_errors": {}, "definitions": {"valence_offset_eV": "The film's valence edge less the substrate's.", "conduction_offset_eV": "The film's conduction edge less the substrate's.", "work_of_separation_J_per_m2": "The energy to part the interface into two relaxed slabs, with the film still strained.", "shortest_distance_across_A": "The shortest distance between an atom of the substrate and one of the film.", "interface_dipole_eV": "How far joining raises the film's levels against the substrate's, from where a common vacuum level puts them."}, "search": ["the learned potential PET-MAD, with D3's dispersion, relaxed 32 placings, and has a work of separation of 0.32 J/m² for this one", "ZnTe ends, before relaxing and in one cell of its face, in ZnTe, ZnTe at 2.2 Å", "ZnP₂ ends, before relaxing and in one cell of its face, in ZnP, P₂ at 1.4 Å, ZnP at 2.7 Å", "ZnP₂ is chiral, and the search may have laid it in either hand"], "other_endings": [], "bonding": "shortest distance across 2.43 Å (P–Zn, the film's atom first); contacts within 1.17 times their covalent radii and 0.7 Å of both atoms' shortest: P–Zn 1.9 per nm² at 2.43–2.48 Å, Zn–Te 1.9 per nm² at 2.68–2.83 Å", "structure": {"cell_A": [[8.606, 6.085, 0.0], [-8.606, 12.171, 0.0], [0.0, 0.0, 50.4]], "symbols": "Zn Te Zn Te Zn Te Zn Te Zn Te Zn Te Zn Te Zn Te Zn Te Zn Te Zn Te Zn Te Zn Te Zn Te Zn Te Zn Te Zn Te Zn Te Zn Te Zn Te Zn Te Zn Te Zn Te Zn Te Zn Te Zn Te Zn Te Zn Te Zn Te Zn Te Zn Te Zn Te Zn Te Zn Te Zn Te Zn Te Zn Te Zn Te Zn Te Zn Te Zn Te Zn Te Zn Te Zn Te Zn Te Zn Te Zn Te Zn Te Zn Te Zn Te Zn Te Zn Te Zn Te Zn Te Zn P P P P Zn Zn P P P P Zn Zn P P P P Zn Zn P P P P Zn Zn P P P P Zn Zn P P P P Zn Zn P P P P Zn Zn P P P P Zn Zn P P P P Zn Zn P P P P Zn Zn P P P P Zn Zn P P P P Zn Zn P P P P Zn Zn P P P P Zn Zn P P P P Zn Zn P P P P Zn Zn P P P P Zn Zn P P P P Zn Zn P P P P Zn Zn P P P P Zn Zn P P P P Zn Zn P P P P Zn Zn P P P P Zn Zn P P P P Zn", "substrate_atoms": 108, "positions_from_the_learned_potential_A": [[4.3, 11.7, 7.9], [-2.15, 10.49, 7.18], [-2.15, 9.14, 9.44], [-4.31, 7.61, 9.54], [-4.3, 12.16, 11.69], [-2.15, 10.63, 11.65], [-2.15, 9.13, 13.81], [-4.3, 7.61, 13.81], [4.3, 12.17, 15.96], [-2.15, 10.65, 15.96], [-2.15, 9.13, 18.11], [-4.3, 7.61, 18.11], [4.26, 12.16, 20.22], [-2.13, 10.7, 20.25], [-2.15, 9.17, 22.35], [-4.32, 7.74, 22.29], [4.45, 11.88, 23.93], [-2.23, 10.22, 24.75], [-4.31, 11.7, 7.9], [-2.15, 16.57, 7.18], [-2.15, 15.23, 9.44], [-4.31, 13.7, 9.54], [4.3, 6.07, 11.69], [-2.15, 16.72, 11.65], [-2.15, 15.21, 13.81], [-4.3, 13.69, 13.81], [-4.3, 12.17, 15.96], [-2.15, 16.73, 15.96], [-2.15, 15.21, 18.11], [-4.3, 13.69, 18.11], [-4.29, 12.21, 20.26], [6.44, 4.62, 20.23], [-2.0, 15.31, 22.35], [-4.19, 13.79, 22.42], [-4.2, 11.71, 23.97], [-1.67, 16.66, 24.62], [-0.01, 17.79, 7.9], [2.15, 4.4, 7.18], [2.15, 3.06, 9.44], [-0.0, 1.53, 9.54], [0.0, 6.07, 11.69], [2.15, 4.55, 11.65], [2.15, 3.04, 13.81], [-0.0, 1.52, 13.81], [0.0, 0.0, 15.96], [2.15, 4.56, 15.96], [2.15, 3.04, 18.11], [-0.0, 1.52, 18.11], [-8.58, 12.14, 20.23], [2.16, 4.55, 20.26], [2.13, 2.96, 22.35], [-0.02, 1.51, 22.37], [0.1, 0.42, 24.77], [2.01, 4.49, 24.53], [-0.01, 5.62, 7.9], [2.15, 10.49, 7.18], [2.15, 9.14, 9.44], [-0.0, 7.61, 9.54], [0.0, 12.16, 11.69], [2.15, 10.63, 11.65], [2.15, 9.13, 13.81], [0.0, 7.61, 13.81], [-0.0, 6.09, 15.96], [2.15, 10.65, 15.96], [2.15, 9.13, 18.11], [-0.0, 7.61, 18.11], [0.0, 6.06, 20.23], [2.17, 10.58, 20.33], [2.24, 9.09, 22.58], [0.01, 7.68, 22.34], [-0.19, 5.68, 23.88], [2.07, 11.04, 24.42], [-0.01, 11.7, 7.9], [-6.46, 10.49, 7.18], [-6.46, 9.14, 9.44], [-0.0, 13.7, 9.54], [0.0, 18.25, 11.69], [-6.45, 10.63, 11.65], [2.15, 15.21, 13.81], [0.0, 13.69, 13.81], [-0.0, 12.17, 15.96], [-6.45, 10.65, 15.96], [2.15, 15.21, 18.11], [0.0, 13.69, 18.11], [0.05, 12.17, 20.28], [-6.44, 10.64, 20.26], [2.04, 15.25, 22.44], [-0.05, 13.62, 22.5], [-0.42, 12.12, 24.72], [-6.55, 10.88, 24.45], [4.3, 5.62, 7.9], [-2.15, 4.4, 7.18], [-2.15, 3.06, 9.44], [4.3, 7.61, 9.54], [4.3, 12.16, 11.69], [-2.15, 4.55, 11.65], [6.45, 9.13, 13.81], [4.3, 7.61, 13.81], [4.3, 6.09, 15.96], [-2.15, 4.56, 15.96], [6.45, 9.13, 18.11], [4.3, 7.61, 18.11], [4.27, 6.13, 20.31], [-2.18, 4.58, 20.22], [6.39, 8.99, 22.22], [4.3, 7.42, 22.65], [4.48, 5.43, 24.67], [-2.21, 4.22, 24.44], [-5.76, 8.46, 42.82], [-0.43, 16.34, 43.22], [1.17, 15.82, 41.85], [-6.57, 13.2, 41.91], [-6.47, 11.4, 40.67], [0.2, 14.09, 40.53], [-7.66, 11.66, 38.68], [1.43, 14.0, 38.54], [0.6, 12.36, 37.38], [1.22, 15.82, 37.3], [-0.61, 15.61, 36.14], [-5.42, 10.22, 36.0], [-0.27, 16.8, 34.15], [-5.54, 9.02, 33.99], [1.4, 15.83, 32.78], [0.65, 12.34, 32.81], [0.48, 14.15, 31.61], [-6.19, 11.44, 31.43], [1.63, 13.91, 29.59], [-7.41, 11.5, 29.41], [-6.62, 13.15, 28.22], [1.41, 15.78, 28.13], [-5.3, 9.65, 27.01], [-0.65, 15.44, 26.94], [-2.89, 4.41, 42.82], [2.43, 12.29, 43.22], [4.04, 11.76, 41.85], [-3.7, 9.14, 41.91], [-3.6, 7.34, 40.67], [3.07, 10.03, 40.53], [-4.79, 7.6, 38.68], [4.3, 9.94, 38.54], [3.47, 8.3, 37.38], [4.08, 11.77, 37.3], [2.26, 11.55, 36.14], [-2.55, 6.16, 36.0], [2.6, 12.75, 34.15], [-2.67, 4.96, 33.99], [4.27, 11.78, 32.78], [3.52, 8.28, 32.81], [3.39, 10.1, 31.6], [-3.32, 7.37, 31.49], [4.61, 9.85, 29.61], [-4.63, 7.45, 29.6], [-3.82, 9.16, 28.56], [4.31, 11.77, 28.24], [-2.54, 6.01, 27.06], [2.35, 11.01, 27.07], [-0.02, 0.35, 42.82], [5.3, 8.23, 43.22], [6.91, 7.71, 41.85], [-0.83, 5.09, 41.91], [-0.73, 3.28, 40.67], [5.94, 5.97, 40.53], [-1.92, 3.54, 38.68], [7.17, 5.88, 38.54], [-2.26, 16.42, 37.38], [6.95, 7.71, 37.3], [5.13, 7.49, 36.14], [0.32, 2.1, 36.0], [5.46, 8.69, 34.15], [0.2, 0.91, 33.99], [7.14, 7.72, 32.78], [-2.21, 16.4, 32.81], [6.25, 6.04, 31.6], [-0.43, 3.33, 31.43], [7.45, 5.76, 29.6], [-1.6, 3.45, 29.39], [-0.84, 5.13, 28.21], [7.19, 7.69, 28.16], [0.36, 1.73, 26.87], [5.08, 7.09, 27.44], [-1.46, 11.51, 42.82], [-4.74, 13.3, 43.22], [-3.13, 12.78, 41.85], [-2.27, 16.24, 41.91], [-2.16, 14.44, 40.67], [-4.1, 11.04, 40.53], [-3.35, 14.7, 38.68], [-2.87, 10.95, 38.54], [-3.7, 9.32, 37.38], [-3.09, 12.78, 37.3], [-4.91, 12.56, 36.14], [-1.12, 13.26, 36.0], [-4.58, 13.76, 34.15], [-1.23, 12.06, 33.99], [-2.9, 12.79, 32.78], [-3.65, 9.3, 32.81], [-3.79, 11.13, 31.59], [-1.9, 14.47, 31.43], [-2.56, 10.9, 29.59], [-3.1, 14.5, 29.37], [-2.35, 16.26, 28.35], [-2.8, 12.74, 28.0], [-0.89, 13.07, 26.92], [-4.88, 11.92, 27.17], [1.41, 7.45, 42.82], [-1.87, 9.24, 43.22], [-0.26, 8.72, 41.85], [0.6, 12.19, 41.91], [0.7, 10.38, 40.67], [-1.23, 6.99, 40.53], [-0.48, 10.64, 38.68], [0.0, 6.9, 38.54], [-0.83, 5.26, 37.38], [-0.22, 8.72, 37.3], [-2.04, 8.51, 36.14], [1.75, 9.2, 36.0], [-1.71, 9.71, 34.15], [1.64, 8.01, 33.99], [-0.03, 8.73, 32.78], [-0.78, 5.24, 32.81], [-0.96, 7.05, 31.62], [1.0, 10.44, 31.45], [0.19, 6.78, 29.61], [-0.21, 10.58, 29.46], [0.65, 12.19, 28.28], [-0.0, 8.72, 28.25], [1.8, 8.7, 27.04], [-2.07, 8.3, 27.27], [4.28, 3.39, 42.82], [1.0, 5.19, 43.22], [2.61, 4.67, 41.85], [3.47, 8.13, 41.91], [3.57, 6.33, 40.67], [1.64, 2.93, 40.53], [2.38, 6.59, 38.68], [2.87, 2.84, 38.54], [-6.57, 13.37, 37.38], [2.65, 4.67, 37.3], [0.83, 4.45, 36.14], [4.62, 5.14, 36.0], [1.16, 5.65, 34.15], [4.51, 3.95, 33.99], [2.83, 4.68, 32.78], [-6.52, 13.35, 32.81], [1.95, 2.98, 31.59], [3.87, 6.36, 31.49], [3.11, 2.66, 29.55], [2.54, 6.44, 29.62], [3.33, 8.14, 28.52], [2.8, 4.65, 28.32], [4.56, 4.84, 27.11], [0.92, 4.09, 26.96]], "relaxed_positions_A": [[4.3, 11.7, 7.9], [-2.15, 10.49, 7.18], [-2.15, 9.14, 9.44], [-4.31, 7.61, 9.54], [-4.3, 12.16, 11.69], [-2.15, 10.63, 11.65], [-2.15, 9.13, 13.81], [-4.3, 7.61, 13.81], [4.3, 12.17, 15.96], [-2.15, 10.65, 15.96], [-2.15, 9.13, 18.11], [-4.3, 7.61, 18.11], [4.25, 12.16, 20.24], [-2.13, 10.7, 20.24], [-2.15, 9.18, 22.35], [-4.32, 7.72, 22.3], [4.48, 11.87, 23.96], [-2.24, 10.23, 24.73], [-4.31, 11.7, 7.9], [-2.15, 16.57, 7.18], [-2.15, 15.23, 9.44], [-4.31, 13.7, 9.54], [4.3, 6.07, 11.69], [-2.15, 16.72, 11.65], [-2.15, 15.21, 13.81], [-4.3, 13.69, 13.81], [-4.3, 12.17, 15.96], [-2.15, 16.73, 15.96], [-2.15, 15.21, 18.11], [-4.3, 13.69, 18.11], [-4.29, 12.22, 20.29], [6.44, 4.62, 20.22], [-1.99, 15.32, 22.34], [-4.2, 13.8, 22.43], [-4.19, 11.74, 24.0], [-1.66, 16.67, 24.6], [-0.01, 17.79, 7.9], [2.15, 4.4, 7.18], [2.15, 3.06, 9.44], [-0.0, 1.53, 9.54], [0.0, 6.07, 11.69], [2.15, 4.55, 11.65], [2.15, 3.04, 13.81], [0.0, 1.52, 13.81], [0.0, 0.0, 15.96], [2.15, 4.56, 15.96], [2.15, 3.04, 18.11], [0.0, 1.52, 18.11], [-8.57, 12.13, 20.24], [2.16, 4.55, 20.26], [2.11, 2.96, 22.36], [-0.02, 1.51, 22.35], [0.09, 0.44, 24.76], [2.01, 4.49, 24.52], [-0.01, 5.62, 7.9], [2.15, 10.49, 7.18], [2.15, 9.14, 9.44], [-0.0, 7.61, 9.54], [0.0, 12.16, 11.69], [2.15, 10.63, 11.65], [2.15, 9.13, 13.81], [0.0, 7.61, 13.81], [0.0, 6.09, 15.96], [2.15, 10.65, 15.96], [2.15, 9.13, 18.11], [0.0, 7.61, 18.11], [0.01, 6.07, 20.24], [2.17, 10.57, 20.33], [2.25, 9.09, 22.62], [0.01, 7.68, 22.34], [-0.2, 5.67, 23.87], [2.07, 11.06, 24.41], [-0.01, 11.7, 7.9], [-6.46, 10.49, 7.18], [-6.46, 9.14, 9.44], [-0.0, 13.7, 9.54], [0.0, 18.25, 11.69], [-6.45, 10.63, 11.65], [2.15, 15.21, 13.81], [0.0, 13.69, 13.81], [0.0, 12.17, 15.96], [-6.45, 10.65, 15.96], [2.15, 15.21, 18.11], [0.0, 13.69, 18.11], [0.06, 12.16, 20.29], [-6.43, 10.64, 20.25], [2.03, 15.25, 22.46], [-0.05, 13.63, 22.49], [-0.43, 12.12, 24.72], [-6.55, 10.9, 24.42], [4.3, 5.62, 7.9], [-2.15, 4.4, 7.18], [-2.15, 3.06, 9.44], [4.3, 7.61, 9.54], [4.3, 12.16, 11.69], [-2.15, 4.55, 11.65], [6.45, 9.13, 13.81], [4.3, 7.61, 13.81], [4.3, 6.09, 15.96], [-2.15, 4.56, 15.96], [6.45, 9.13, 18.11], [4.3, 7.61, 18.11], [4.26, 6.14, 20.33], [-2.19, 4.59, 20.21], [6.39, 8.99, 22.21], [4.31, 7.41, 22.66], [4.48, 5.37, 24.7], [-2.19, 4.19, 24.43], [-5.76, 8.48, 42.84], [-0.44, 16.36, 43.25], [1.17, 15.84, 41.87], [-6.58, 13.22, 41.93], [-6.47, 11.41, 40.69], [0.2, 14.1, 40.55], [-7.66, 11.68, 38.7], [1.43, 14.02, 38.57], [0.6, 12.38, 37.41], [1.21, 15.84, 37.32], [-0.61, 15.62, 36.16], [-5.42, 10.23, 36.03], [-0.28, 16.82, 34.18], [-5.54, 9.04, 34.01], [1.4, 15.85, 32.81], [0.65, 12.36, 32.83], [0.49, 14.17, 31.63], [-6.18, 11.46, 31.45], [1.63, 13.91, 29.6], [-7.4, 11.51, 29.42], [-6.62, 13.15, 28.21], [1.4, 15.78, 28.14], [-5.31, 9.64, 27.02], [-0.65, 15.44, 26.95], [-2.9, 4.43, 42.84], [2.43, 12.3, 43.25], [4.04, 11.78, 41.87], [-3.71, 9.16, 41.93], [-3.6, 7.36, 40.69], [3.07, 10.05, 40.55], [-4.79, 7.62, 38.7], [4.3, 9.96, 38.57], [3.47, 8.32, 37.41], [4.08, 11.79, 37.32], [2.26, 11.57, 36.16], [-2.56, 6.18, 36.03], [2.59, 12.77, 34.18], [-2.67, 4.98, 34.01], [4.26, 11.8, 32.81], [3.52, 8.3, 32.83], [3.4, 10.12, 31.62], [-3.31, 7.39, 31.51], [4.61, 9.85, 29.62], [-4.62, 7.44, 29.62], [-3.83, 9.14, 28.56], [4.29, 11.77, 28.25], [-2.56, 5.97, 27.05], [2.35, 11.0, 27.08], [-0.03, 0.37, 42.84], [5.3, 8.25, 43.25], [6.91, 7.73, 41.87], [-0.84, 5.11, 41.93], [-0.73, 3.3, 40.69], [5.93, 5.99, 40.55], [-1.92, 3.56, 38.7], [7.17, 5.9, 38.57], [-2.27, 16.43, 37.41], [6.95, 7.73, 37.32], [5.13, 7.51, 36.16], [0.31, 2.12, 36.03], [5.46, 8.71, 34.18], [0.2, 0.93, 34.01], [7.13, 7.74, 32.81], [-2.22, 16.42, 32.83], [6.26, 6.06, 31.62], [-0.43, 3.35, 31.45], [7.45, 5.78, 29.62], [-1.59, 3.44, 29.39], [-0.85, 5.14, 28.22], [7.19, 7.68, 28.14], [0.35, 1.72, 26.85], [5.08, 7.06, 27.43], [-1.46, 11.53, 42.84], [-4.74, 13.32, 43.25], [-3.13, 12.8, 41.87], [-2.27, 16.26, 41.93], [-2.17, 14.46, 40.69], [-4.11, 11.06, 40.55], [-3.36, 14.72, 38.7], [-2.87, 10.97, 38.57], [-3.7, 9.33, 37.41], [-3.09, 12.8, 37.32], [-4.91, 12.58, 36.16], [-1.12, 13.28, 36.03], [-4.58, 13.78, 34.18], [-1.24, 12.08, 34.01], [-2.91, 12.81, 32.81], [-3.65, 9.32, 32.83], [-3.78, 11.15, 31.62], [-1.89, 14.49, 31.44], [-2.58, 10.91, 29.6], [-3.09, 14.5, 29.37], [-2.36, 16.27, 28.36], [-2.8, 12.75, 27.99], [-0.89, 13.07, 26.92], [-4.88, 11.93, 27.14], [1.41, 7.47, 42.84], [-1.87, 9.26, 43.25], [-0.26, 8.74, 41.87], [0.6, 12.21, 41.93], [0.7, 10.4, 40.69], [-1.24, 7.01, 40.55], [-0.49, 10.66, 38.7], [-0.0, 6.92, 38.57], [-0.83, 5.28, 37.41], [-0.22, 8.74, 37.32], [-2.04, 8.52, 36.16], [1.75, 9.22, 36.03], [-1.71, 9.72, 34.18], [1.63, 8.03, 34.01], [-0.04, 8.75, 32.81], [-0.78, 5.26, 32.83], [-0.95, 7.07, 31.63], [1.01, 10.45, 31.46], [0.19, 6.78, 29.62], [-0.21, 10.58, 29.46], [0.65, 12.19, 28.27], [0.0, 8.73, 28.25], [1.8, 8.69, 27.04], [-2.07, 8.25, 27.31], [4.28, 3.41, 42.84], [1.0, 5.2, 43.25], [2.6, 4.68, 41.87], [3.46, 8.15, 41.93], [3.57, 6.34, 40.69], [1.63, 2.95, 40.55], [2.38, 6.6, 38.7], [2.86, 2.86, 38.57], [-6.57, 13.39, 37.41], [2.64, 4.69, 37.32], [0.82, 4.47, 36.16], [4.62, 5.16, 36.03], [1.16, 5.67, 34.18], [4.5, 3.97, 34.01], [2.83, 4.7, 32.81], [-6.52, 13.37, 32.83], [1.96, 3.0, 31.61], [3.88, 6.38, 31.51], [3.11, 2.65, 29.57], [2.56, 6.44, 29.62], [3.33, 8.13, 28.51], [2.78, 4.64, 28.32], [4.54, 4.79, 27.11], [0.89, 4.09, 26.96]], "largest_force_eV_per_A": 0.034}, "run_times": ["structure search with the learned potential PET-MAD and D3 (252 atoms): 733 s on 16 vCPUs (AMD EPYC).", "r²SCAN+rVV10 potentials and edges of a bulk crystal in our DFT code, 2 runs (2 to 24 atoms): 4 to 7 s each on 16 vCPUs (AMD EPYC).", "HSE06 band edges of a bulk crystal in our DFT code (2 atoms): 26 s on 16 vCPUs (Intel Xeon).", "HSE06 band edges of a bulk crystal in our DFT code (24 atoms): 18 s on 60 vCPUs (AMD EPYC).", "r²SCAN+rVV10 relaxation of a slab in our DFT code, 3 runs (108 to 252 atoms): 181 to 798 s each on 16 vCPUs (AMD EPYC).", "r²SCAN+rVV10 single point of a slab in our DFT code, 3 runs (108 to 252 atoms): 69 to 288 s each on 16 vCPUs (AMD EPYC)."]}